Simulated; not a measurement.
{"series": "Wet etching by HO₂⁻, as an oxidant, with 4 further water molecules: Si(GeH₃)–GeH₃, with H or OH on the centre", "what_changes": "the number of OH groups on the centre", "about": "These values are gathered from the members' own records, and the series may have further members that aren't given here. A pair of members is compared in the methods that have both. The methods disagree on it if two put it in opposite orders, each by more than any stated margin, and it's otherwise too close to tell if one is within that margin. Signs are counted likewise. A percentage is null where the mean size is within the margin. Agreement between methods doesn't show that they're right.", "quantities": [{"quantity": "the free-energy barrier at 25 °C, in kJ/mol, as the largest rise from the separate reactants, their complex or an intermediate", "methods_and_checks": ["Each cluster is a free molecule, whose name gives the bond that breaks after a dash, or as atoms 1 and 2 of its SMILES, and one step's rate isn't a film's etch rate. The functionals' values are def2-TZVPD single points by PySCF 2.15.1, in SMD water unless another continuum is named, on B3LYP-D4's structures, which a learned potential proposed, and with B3LYP-D4's vibrations. Any CCSD(T) is Psi4 1.11's DLPNO, with MP2's correction to the basis limit and ωB97M-V's solvation. The separate reactants are the cluster alone, and the etchant with its waters, each at 1 mol/L but for water, which is pure. Every method's barrier is along the path whose top is the lowest found by ωB97M-V, though it may start from a minimum beside that path, and every method's highest free energy is on that same path, which needn't be the lowest by the other methods. These calculations missed their check against measurements. ωB97M-V's barriers are 13 kJ/mol (17%) off on average for molecules in water, and order 49 of 53 clearly different pairs rightly, but its differences are about as far off as the measured ones are large. Against films' etch rates it's 27 kJ/mol (30%) off for Si, Ge and their compounds, and 44 (54%) too low for metals' oxides. It orders only 24 of 35 clear pairs of films rightly, and wrongly makes nitride faster than silica in dilute HF, and Ge slower than Si in H₂O₂.", "In our oxidations by peroxides, ωB97M-V is on average 14 kJ/mol (about 12% of the barrier) above CCSD(T) at 100 highest saddles whose O–O is over 1.7 Å, by up to 49, but on average level with it at 292 shorter ones. So a barrier with a long O–O is probably too high, and its choice between two mechanisms with unlike O–O lengths is unreliable.", "The products' complex is the lowest oxidised form that was found, which may lie further steps beyond the last saddle."], "members": [{"member": "SiH₂(GeH₃)–GeH₃", "note": "Oxidation in several steps.", "ωB97M-V": 69.1, "PBE0-D3(BJ)": 58.5, "r²SCAN-D4": 51.5, "LC-ωPBE-D3(BJ)": 96.1, "ωB97M-V in C-PCM": 54.5}, {"member": "Si(GeH₃)(OH)₂–GeH₃", "note": "Oxidation in several steps.", "ωB97M-V": 38.3, "PBE0-D3(BJ)": 45.4, "r²SCAN-D4": 39.2, "LC-ωPBE-D3(BJ)": 68.6, "ωB97M-V in C-PCM": 36.0}], "agreement": {"margin": 4.0, "all methods": {"on_each_member's_sign": {"agree": 2, "disagree": 0}, "on_each_pair's_order": {"agree": 1, "disagree": 0}}, "PBE0-D3(BJ) against ωB97M-V": {"on_each_member's_sign": {"agree": 2, "disagree": 0}, "on_each_pair's_order": {"agree": 1, "disagree": 0}, "mean_difference": -1.75, "mean_absolute_difference_as_percent_of_the_mean_size": 16.5, "mean_absolute_difference_in_changes_between_members_as_percent_of_their_mean_size": 57.5}, "r²SCAN-D4 against ωB97M-V": {"on_each_member's_sign": {"agree": 2, "disagree": 0}, "on_each_pair's_order": {"agree": 1, "disagree": 0}, "mean_difference": -8.35, "mean_absolute_difference_as_percent_of_the_mean_size": 17.2, "mean_absolute_difference_in_changes_between_members_as_percent_of_their_mean_size": 60.1}, "LC-ωPBE-D3(BJ) against ωB97M-V": {"on_each_member's_sign": {"agree": 2, "disagree": 0}, "on_each_pair's_order": {"agree": 1, "disagree": 0}, "mean_difference": 28.6, "mean_absolute_difference_as_percent_of_the_mean_size": 53.4, "mean_absolute_difference_in_changes_between_members_as_percent_of_their_mean_size": 10.7}, "ωB97M-V in C-PCM against ωB97M-V": {"on_each_member's_sign": {"agree": 2, "disagree": 0}, "on_each_pair's_order": {"agree": 1, "disagree": 0}, "mean_difference": -8.45, "mean_absolute_difference_as_percent_of_the_mean_size": 15.7, "mean_absolute_difference_in_changes_between_members_as_percent_of_their_mean_size": 39.9}}}, {"quantity": "the path's highest free energy above the separate reactants at 25 °C, in kJ/mol", "methods_and_checks": ["Each cluster is a free molecule, whose name gives the bond that breaks after a dash, or as atoms 1 and 2 of its SMILES, and one step's rate isn't a film's etch rate. The functionals' values are def2-TZVPD single points by PySCF 2.15.1, in SMD water unless another continuum is named, on B3LYP-D4's structures, which a learned potential proposed, and with B3LYP-D4's vibrations. Any CCSD(T) is Psi4 1.11's DLPNO, with MP2's correction to the basis limit and ωB97M-V's solvation. The separate reactants are the cluster alone, and the etchant with its waters, each at 1 mol/L but for water, which is pure. Every method's barrier is along the path whose top is the lowest found by ωB97M-V, though it may start from a minimum beside that path, and every method's highest free energy is on that same path, which needn't be the lowest by the other methods. These calculations missed their check against measurements. ωB97M-V's barriers are 13 kJ/mol (17%) off on average for molecules in water, and order 49 of 53 clearly different pairs rightly, but its differences are about as far off as the measured ones are large. Against films' etch rates it's 27 kJ/mol (30%) off for Si, Ge and their compounds, and 44 (54%) too low for metals' oxides. It orders only 24 of 35 clear pairs of films rightly, and wrongly makes nitride faster than silica in dilute HF, and Ge slower than Si in H₂O₂.", "In our oxidations by peroxides, ωB97M-V is on average 14 kJ/mol (about 12% of the barrier) above CCSD(T) at 100 highest saddles whose O–O is over 1.7 Å, by up to 49, but on average level with it at 292 shorter ones. So a barrier with a long O–O is probably too high, and its choice between two mechanisms with unlike O–O lengths is unreliable.", "The products' complex is the lowest oxidised form that was found, which may lie further steps beyond the last saddle."], "members": [{"member": "SiH₂(GeH₃)–GeH₃", "ωB97M-V": 69.1, "PBE0-D3(BJ)": 58.5, "r²SCAN-D4": 51.5, "LC-ωPBE-D3(BJ)": 96.1, "ωB97M-V in C-PCM": 54.5}, {"member": "Si(GeH₃)(OH)₂–GeH₃", "ωB97M-V": 38.3, "PBE0-D3(BJ)": 40.0, "r²SCAN-D4": 32.6, "LC-ωPBE-D3(BJ)": 68.6, "ωB97M-V in C-PCM": 28.2}], "agreement": {"margin": 4.0, "all methods": {"on_each_member's_sign": {"agree": 2, "disagree": 0}, "on_each_pair's_order": {"agree": 1, "disagree": 0}}, "PBE0-D3(BJ) against ωB97M-V": {"on_each_member's_sign": {"agree": 2, "disagree": 0}, "on_each_pair's_order": {"agree": 1, "disagree": 0}, "mean_difference": -4.45, "mean_absolute_difference_as_percent_of_the_mean_size": 11.5, "mean_absolute_difference_in_changes_between_members_as_percent_of_their_mean_size": 39.9}, "r²SCAN-D4 against ωB97M-V": {"on_each_member's_sign": {"agree": 2, "disagree": 0}, "on_each_pair's_order": {"agree": 1, "disagree": 0}, "mean_difference": -11.6, "mean_absolute_difference_as_percent_of_the_mean_size": 21.7, "mean_absolute_difference_in_changes_between_members_as_percent_of_their_mean_size": 38.6}, "LC-ωPBE-D3(BJ) against ωB97M-V": {"on_each_member's_sign": {"agree": 2, "disagree": 0}, "on_each_pair's_order": {"agree": 1, "disagree": 0}, "mean_difference": 28.6, "mean_absolute_difference_as_percent_of_the_mean_size": 53.4, "mean_absolute_difference_in_changes_between_members_as_percent_of_their_mean_size": 10.7}, "ωB97M-V in C-PCM against ωB97M-V": {"on_each_member's_sign": {"agree": 2, "disagree": 0}, "on_each_pair's_order": {"agree": 1, "disagree": 0}, "mean_difference": -12.3, "mean_absolute_difference_as_percent_of_the_mean_size": 23.0, "mean_absolute_difference_in_changes_between_members_as_percent_of_their_mean_size": 14.6}}}]}